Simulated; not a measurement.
{"series": "A film of polar (Pca2₁) Hf₀.₅Zr₀.₅O₂ (001), 8 cation planes thick, at the polar bulk's lattice, between two like electrodes, polarised upwards, with one added H atom between cation planes 4 and 5", "what_changes": "both electrodes", "about": "These values are gathered from the members' own records, and the series may have further members that aren't given here. A pair of members is compared in the methods that have both. The methods disagree on it if two put it in opposite orders, each by more than any stated margin, and it's otherwise too close to tell if one is within that margin. Signs are counted likewise. A percentage is null where the mean size is within the margin. Agreement between methods doesn't show that they're right.", "quantities": [{"quantity": "the energy to make the defect, in eV, against half of H₂", "methods_and_checks": ["Each is a shorted, periodic stack at 0 K, relaxed in r²SCAN+rVV10 in VASP from one domain, with interfaces that the learned potential PET-MAD proposed. The other methods are single points on that structure. The electrodes are strained onto the film, by amounts and in cells that can differ between members. An alloy is one ordered arrangement. A stack with an electrode of pure Fe, Co or Ni has collinear spin, and any other has no spin, even if it's magnetic. A defect can trade electrons with the electrodes, and a charged one is then a sheet of charge, which can cost more than a dilute one would. These energies have no measured values to be checked against. Faces of nearly the same energy can have very different barriers, and the search can miss a lower one. Between HfO₂, Hf₀.₅Zr₀.₅O₂ and ZrO₂ on one electrode, beyond the usual shift between those films, 30% of the barriers differed by over 0.25 eV (14% of their mean), and the worst by 2.5 eV, which can reverse the change on switching. So such a difference may come from the face that was found, and not from the film or electrode."], "members": [{"member": "Mo(110)", "note": "There is one in 79 Å², and the atom is 7.9 Å above the bottom cation plane. Its cell has 79 Å², with an electrode strained by up to 3%. It has doubts on a change in the film itself.", "r²SCAN+rVV10": 1.25, "PBEsol": 1.04, "LDA": 0.88, "RPBE": 1.46}, {"member": "Ti-ended TiN(111)", "note": "There is one in 79 Å², and the atom is 9.6 Å above the bottom cation plane. Its cell has 79 Å², with an electrode strained by up to 1%.", "r²SCAN+rVV10": 0.23, "PBEsol": 0.18, "LDA": 0.07, "RPBE": 0.46}, {"member": "W(110)", "note": "There is one in 79 Å², and the atom is 7.9 Å above the bottom cation plane. Its cell has 79 Å², with an electrode strained by up to 2%.", "r²SCAN+rVV10": 1.03, "PBEsol": 0.85, "LDA": 0.68, "RPBE": 1.31}], "agreement": {"margin": 0.05, "all methods": {"on_each_member's_sign": {"agree": 3, "disagree": 0}, "on_each_pair's_order": {"agree": 3, "disagree": 0}}, "PBEsol against r²SCAN+rVV10": {"on_each_member's_sign": {"agree": 3, "disagree": 0}, "on_each_pair's_order": {"agree": 3, "disagree": 0}, "mean_difference": -0.147, "mean_absolute_difference_as_percent_of_the_mean_size": 17.5, "mean_absolute_difference_in_changes_between_members_as_percent_of_their_mean_size": 15.7}, "LDA against r²SCAN+rVV10": {"on_each_member's_sign": {"agree": 3, "disagree": 0}, "on_each_pair's_order": {"agree": 3, "disagree": 0}, "mean_difference": -0.293, "mean_absolute_difference_as_percent_of_the_mean_size": 35.1, "mean_absolute_difference_in_changes_between_members_as_percent_of_their_mean_size": 20.6}, "RPBE against r²SCAN+rVV10": {"on_each_member's_sign": {"agree": 3, "disagree": 0}, "on_each_pair's_order": {"agree": 3, "disagree": 0}, "mean_difference": 0.24, "mean_absolute_difference_as_percent_of_the_mean_size": 28.7, "mean_absolute_difference_in_changes_between_members_as_percent_of_their_mean_size": 6.9}}}]}